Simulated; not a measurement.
{"series": "Paramagnetic Cd on a cation's site, where that cation's formal charge and the defect's charge add to +4, with S = 1", "what_changes": "the host or the site, and with them perhaps the atom that holds the spin", "about": "These values are gathered from the members' own records, and the series may have further members that aren't given here. A pair of members is compared in the methods that have both. The methods disagree on it if two put it in opposite orders, each by more than any stated margin, and it's otherwise too close to tell if one is within that margin. Signs are counted likewise. A percentage is null where the mean size is within the margin. Agreement between methods doesn't show that they're right.", "quantities": [{"quantity": "the isotropic hyperfine coupling of ¹¹¹Cd, in MHz", "methods_and_checks": ["These are calculated by DFT in VASP, in HSE06, a dielectric-dependent PBE0, r²SCAN and PBEsol, all at HSE06's static structure, with no spin–orbit coupling. Even in the hybrids, a small isotropic part can be off by tens of per cent or more for that reason, as each record's tests on radicals show. Each cell has one k-point. For the same spin density a coupling goes as 1/S. Against measured couplings, HSE06's median error in size was 7% for nuclei other than transition-metal guests' own, which passed our check, and 39% for those, which missed it: d³ and d⁵ ions were too small, and the d⁷ and d⁸ ions of Co, Ni and Cu too large."], "members": [{"member": "Cd_Al(+1) in wurtzite AlN", "HSE06": 523.0, "DD-PBE0": 516.0, "r²SCAN": 379.0, "PBEsol": 179.0}, {"member": "Cd_Al(+1) in α-Al₂O₃", "note": "The a of Cd is rough here, as it leaves out the core's polarisation. VASP's term for that is 12% of it in HSE06, 11% of it in DD-PBE0, 17% of it in r²SCAN and 27% of it in PBEsol.", "HSE06": 475.0}, {"member": "Cd_Ga(+1) in β-Ga₂O₃", "note": "on site 2 of Ga's 2 kinds (6 O at a mean 2.00 Å in the crystal). The a of Cd is rough here, as it leaves out the core's polarisation. VASP's term for that is 14% of it in r²SCAN and 23% of it in PBEsol.", "HSE06": 513.0, "DD-PBE0": 526.0}, {"member": "Cd_Ge(0) in rutile GeO₂", "note": "The a of Cd is rough here, as it leaves out the core's polarisation. VASP's term for that is 17% of it in HSE06, 17% of it in DD-PBE0, 24% of it in r²SCAN and 41% of it in PBEsol.", "HSE06": 429.0}, {"member": "Cd_In(+1) in bixbyite In₂O₃", "note": "on site 2 of In's 2 kinds (6 O at a mean 2.19 Å in the crystal); perhaps not the lowest state. The a of Cd is rough here, as it leaves out the core's polarisation. VASP's term for that is 14% of it in PBEsol.", "HSE06": 394.0, "DD-PBE0": 387.0, "r²SCAN": 318.0}, {"member": "Cd_Si(0) in β-Si₃N₄", "note": "The a of Cd is rough here, as it leaves out the core's polarisation. VASP's term for that is 13% of it in PBEsol.", "HSE06": 129.0, "DD-PBE0": 128.0, "r²SCAN": 115.0}, {"member": "Cd_Sn(0) in rutile SnO₂", "note": "The a of Cd is rough here, as it leaves out the core's polarisation. VASP's term for that is 13% of it in HSE06, 13% of it in DD-PBE0, 18% of it in r²SCAN and 28% of it in PBEsol.", "HSE06": 471.0}]}, {"quantity": "the net spin in the space that is nearer to the guest than to any other atom, in electrons", "methods_and_checks": ["These are calculated by DFT in VASP, in HSE06, a dielectric-dependent PBE0, r²SCAN and PBEsol, all at HSE06's static structure, with no spin–orbit coupling. Even in the hybrids, a small isotropic part can be off by tens of per cent or more for that reason, as each record's tests on radicals show. Each cell has one k-point. For the same spin density a coupling goes as 1/S. Against measured couplings, HSE06's median error in size was 7% for nuclei other than transition-metal guests' own, which passed our check, and 39% for those, which missed it: d³ and d⁵ ions were too small, and the d⁷ and d⁸ ions of Co, Ni and Cu too large."], "members": [{"member": "Cd_Al(+1) in wurtzite AlN", "HSE06": 0.1, "DD-PBE0": 0.102, "r²SCAN": 0.108, "PBEsol": 0.118}, {"member": "Cd_Al(+1) in α-Al₂O₃", "HSE06": 0.236, "DD-PBE0": 0.235, "r²SCAN": 0.243, "PBEsol": 0.245}, {"member": "Cd_Ga(+1) in β-Ga₂O₃", "note": "on site 2 of Ga's 2 kinds (6 O at a mean 2.00 Å in the crystal)", "HSE06": 0.186, "DD-PBE0": 0.184, "r²SCAN": 0.203, "PBEsol": 0.207}, {"member": "Cd_Ge(0) in rutile GeO₂", "HSE06": 0.321, "DD-PBE0": 0.323, "r²SCAN": 0.32, "PBEsol": 0.291}, {"member": "Cd_In(+1) in bixbyite In₂O₃", "note": "on site 2 of In's 2 kinds (6 O at a mean 2.19 Å in the crystal); perhaps not the lowest state", "HSE06": 0.069, "DD-PBE0": 0.072, "r²SCAN": 0.096, "PBEsol": 0.111}, {"member": "Cd_Si(0) in β-Si₃N₄", "HSE06": 0.033, "DD-PBE0": 0.034, "r²SCAN": 0.041, "PBEsol": 0.042}, {"member": "Cd_Sn(0) in rutile SnO₂", "HSE06": 0.236, "DD-PBE0": 0.238, "r²SCAN": 0.246, "PBEsol": 0.242}], "agreement": {"margin": 0.02, "all methods": {"on_each_member's_sign": {"agree": 7, "disagree": 0}, "on_each_pair's_order": {"agree": 19, "disagree": 0, "too_close_to_tell": 2}}, "DD-PBE0 against HSE06": {"on_each_member's_sign": {"agree": 7, "disagree": 0}, "on_each_pair's_order": {"agree": 20, "disagree": 0, "too_close_to_tell": 1}, "mean_difference": 0.001, "mean_absolute_difference_as_percent_of_the_mean_size": 1.1, "mean_absolute_difference_in_changes_between_members_as_percent_of_their_mean_size": 1.6}, "r²SCAN against HSE06": {"on_each_member's_sign": {"agree": 7, "disagree": 0}, "on_each_pair's_order": {"agree": 19, "disagree": 0, "too_close_to_tell": 2}, "mean_difference": 0.0109, "mean_absolute_difference_as_percent_of_the_mean_size": 6.6, "mean_absolute_difference_in_changes_between_members_as_percent_of_their_mean_size": 7.9}, "PBEsol against HSE06": {"on_each_member's_sign": {"agree": 7, "disagree": 0}, "on_each_pair's_order": {"agree": 19, "disagree": 0, "too_close_to_tell": 2}, "mean_difference": 0.0107, "mean_absolute_difference_as_percent_of_the_mean_size": 11.4, "mean_absolute_difference_in_changes_between_members_as_percent_of_their_mean_size": 19.1}}}]}